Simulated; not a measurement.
{"title": "Br dissolved in TiAl₃, between its sites and at its vacancies", "series": ["Br in intermetallic compounds, at vacancies", "Br in intermetallic compounds, between the sites", "Light impurities in TiAl₃, at Al vacancies", "Light impurities in TiAl₃, at Ti vacancies", "Light impurities in TiAl₃, between the sites"], "method": "Plane-wave PAW DFT in VASP 6.6.1, in a neutral periodic cell of the ideal crystal, of fixed size, with no spin–orbit coupling. The supercells have no spin, though PBEsol tested the guest's main structures for a moment. The learned potentials PET-MAD-S 1.6 and PET-OMat-S 1.0 proposed structures and shaped the optimiser's steps, and give none of the values. r²SCAN relaxed them with quicker settings: a coarse 2×2×2 k-mesh, a smearing of 0.2 eV, a cutoff of 400 eV, and softer PAW datasets, some with fewer semicore shells. Those also gave the guest's force constants, by central differences with the host held still. Its final energies are single points at 500 eV, with the recommended or harder datasets, on a 5×5×4 mesh in the coarse mesh's density (Harris's energy), extrapolated from a smearing of 0.1 eV to none. For those each structure was given any symmetry that it had within 0.1 Å, and stretched to those datasets' lattice, which was relaxed at 800 eV. r²SCAN+rVV10, PBEsol and RPBE gave single points at those structures on the coarse mesh, stretched to each one's own lattice (for r²SCAN+rVV10 only to first order, by the pressure), and take r²SCAN's correction for the mesh and its force constants. Each relaxed its own gases and elements.", "search": "Each potential relaxed the guest from starts all over the crystal and within 2.8 Å of each vacancy, and shook the lowest forms. Forms with a neighbour of another element in the vacancy, and the guest at that neighbour's site, were also sought. r²SCAN screened the unlike low ones by single points, and relaxed the likeliest. A lower form can be missed, and the guest meets no other defect or guest. Twenty random cases were searched again, harder and from another seed but with the same potentials. They gave no lower interstitial, and one trap that was 0.04 eV lower. ", "definitions": "A solution energy is that of putting one guest atom in the crystal, in the lowest form found, and is positive where that costs energy. It's static unless it has the zero-point energies, of the guest and the gas alone. At a vacancy the guest may take the empty site or lie beside it, and the removed atom joins its own pure element (face-centred cubic Al; hexagonal close-packed Ti), so those energies are lower in a crystal that is poor in that element, and the sites are not for one equilibrium. A binding energy is that gained when an interstitial guest meets a vacancy that is already there. A solubility is the guests per host atom in equilibrium with 1 bar of each named gas, for an ideal gas and guests that don't meet. Above about −2 it only says how far the guest's activity must fall for the solution to be dilute, and any compound that the guest forms with the host would cap it. Values at a temperature count the guest's own harmonic vibrations and its equivalent places, but not the host's vibrations, expansion, melting or changes of phase, which can be worth a decade or two. A relaxation volume is the defect's swelling of the crystal at a fixed shape: the rise in the cell's pressure times its volume, over the bulk modulus for an even scaling of the perfect crystal. A free crystal's can differ much where the crystal is anisotropic or its atoms shift under pressure, and a small one even in sign. The strain energy is roughly what the even swelling would release, and hasn't been taken off.", "known_errors": "We found no sound measurement for this sort of guest and host, so these values are unchecked. In tests, a still finer mesh moved solution and binding energies by up to 0.07 eV (6%) in eight cases, harder datasets at 600 eV by up to 0.04 eV (1%) in six, and a self-consistent density moved five solution energies by up to 0.03 eV (1%). Seventeen metals' vacancies were within 3% of a second program's. The fine mesh's own correction can be 0.6 eV (20 to 60%), so the other methods, which borrow it, aren't wholly independent. The cell's size wasn't tested. Relaxation volumes come from the coarse mesh, and were up to 12% off for five interstitials, and probably about 20% for copper's vacancy, though one doubtful test gave 50%.", "host": {"name": "TiAl₃", "structure": "TiAl₃ type", "space_group": "I4/mmm (139)", "r²SCAN lattice constants, Å": [3.824, 3.824, 8.559], "r²SCAN bulk modulus, under a uniform stretch with no relaxation, GPa": 115, "supercell": "108 sites, about 11 Å or more from their images", "formation energy, eV per atom": {"r²SCAN": -0.44, "r²SCAN+rVV10": -0.44, "PBEsol": -0.4, "RPBE": -0.39}, "r²SCAN mean Bader charges, e": {"Ti": 0.91, "Al": -0.31}}, "forms": {"as an interstitial": {"solution energy, eV": {"from Br₂ gas": {"static": {"r²SCAN": 4.65, "r²SCAN+rVV10": 4.5, "PBEsol": 4.25, "RPBE": 4.7}, "with zero-point energies": {"r²SCAN": 4.67, "r²SCAN+rVV10": 4.51, "PBEsol": 4.26, "RPBE": 4.72}}, "from HBr, leaving H₂": {"static": {"r²SCAN": 5.19, "r²SCAN+rVV10": 5.03, "PBEsol": 4.78, "RPBE": 5.18}, "with zero-point energies": {"r²SCAN": 5.19, "r²SCAN+rVV10": 5.03, "PBEsol": 4.77, "RPBE": 5.18}}}, "agreement": "r²SCAN, r²SCAN+rVV10, PBEsol and RPBE put the static solution energy from Br₂ gas from 4.25 to 4.70 eV, a spread of 10% of r²SCAN's value.", "log₁₀ of the solubility in this form": {"under Br₂": {"100 °C": {"r²SCAN": -67.4, "r²SCAN+rVV10": -65.2, "PBEsol": -61.9, "RPBE": -68.1}, "400 °C": {"r²SCAN": -39.2, "r²SCAN+rVV10": -38.0, "PBEsol": -36.1, "RPBE": -39.6}, "800 °C": {"r²SCAN": -26.0, "r²SCAN+rVV10": -25.3, "PBEsol": -24.1, "RPBE": -26.3}}, "under HBr and H₂": {"100 °C": {"r²SCAN": -75.1, "r²SCAN+rVV10": -72.8, "PBEsol": -69.4, "RPBE": -74.9}, "400 °C": {"r²SCAN": -43.6, "r²SCAN+rVV10": -42.4, "PBEsol": -40.5, "RPBE": -43.6}, "800 °C": {"r²SCAN": -29.0, "r²SCAN+rVV10": -28.2, "PBEsol": -27.0, "RPBE": -28.9}}}, "r²SCAN's lowest form": {"form": "The guest is on a site of Al, 0.47 Å from its centre. Site with no atom of its own within 0.7 Å: Al (3.2 Å from the guest). An atom of Al (2.5 Å from the guest) lies off the sites, or shares one. An atom of Al (3.9 Å from the guest) lies off the sites, or shares one.", "guest's nearest atoms' distances, Å": {"Al": [2.48, 2.62, 2.62, 2.81, 3.12, 3.12], "Ti": [2.61, 2.79, 2.79]}, "guest's Bader charge, e": -1.2, "guest's Bader volume, Å³": 22.1, "quanta of the guest's vibrations, meV": [14, 16, 22], "relaxation volume, Å³": 27.7, "strain energy of the fixed cell, eV": 0.16, "atoms around the guest (x y z from it, Å)": "Al 0.00 2.36 0.76; Ti 0.00 -1.43 -2.18; Al 2.07 -1.60 -0.07; Al -2.07 -1.60 -0.07; Ti 1.83 0.49 2.05; Ti -1.83 0.49 2.05; Al 0.00 -1.57 2.34; Al 1.98 0.49 -2.37; Al -1.98 0.49 -2.37; Ti 0.00 2.42 -2.17; Al 2.21 2.47 -0.22; Al -2.21 2.47 -0.22; Al 0.00 -3.39 -0.05"}}, "at the Al vacancy": {"site": "Al has 2 kinds of site, and its lowest vacancy found is on the Wyckoff site 2b with or without the guest.", "lone vacancy's formation energy, eV": {"r²SCAN": 2.55, "r²SCAN+rVV10": 2.61, "PBEsol": 2.56, "RPBE": 2.29}, "solution energy, with the making of the vacancy, eV": {"from Br₂ gas": {"static": {"r²SCAN": 1.98, "r²SCAN+rVV10": 1.77, "PBEsol": 1.45, "RPBE": 2.18}, "with zero-point energies": {"r²SCAN": 2.0, "r²SCAN+rVV10": 1.79, "PBEsol": 1.47, "RPBE": 2.2}}, "from HBr, leaving H₂": {"static": {"r²SCAN": 2.52, "r²SCAN+rVV10": 2.31, "PBEsol": 1.98, "RPBE": 2.66}, "with zero-point energies": {"r²SCAN": 2.52, "r²SCAN+rVV10": 2.31, "PBEsol": 1.98, "RPBE": 2.66}}}, "binding energy, eV": {"static": {"r²SCAN": 5.22, "r²SCAN+rVV10": 5.34, "PBEsol": 5.36, "RPBE": 4.81}, "with zero-point energies": {"r²SCAN": 5.22, "r²SCAN+rVV10": 5.33, "PBEsol": 5.35, "RPBE": 4.8}}, "agreement": "r²SCAN, r²SCAN+rVV10, PBEsol and RPBE put the static binding energy from 4.81 to 5.36 eV, a spread of 11% of r²SCAN's value.", "log₁₀ of the vacancies per host atom that would trap half of the guests": {"100 °C": {"r²SCAN": -70.0, "r²SCAN+rVV10": -71.6, "PBEsol": -71.9, "RPBE": -64.5}, "400 °C": {"r²SCAN": -38.6, "r²SCAN+rVV10": -39.5, "PBEsol": -39.7, "RPBE": -35.5}, "800 °C": {"r²SCAN": -24.1, "r²SCAN+rVV10": -24.6, "PBEsol": -24.7, "RPBE": -22.1}}, "in r²SCAN": {"form": "The guest is on a site of Al, 0.0 Å from its centre.", "guest's nearest atoms' distances, Å": {"Ti": [2.61, 2.61, 2.61, 2.61], "Al": [2.99, 2.99, 2.99, 2.99, 2.99, 2.99, 2.99, 2.99]}, "guest's Bader charge, e": -1.02, "guest's Bader volume, Å³": 21.0, "quanta of the guest's vibrations, meV": [18, 20, 20], "relaxation volume, Å³": 4.6, "strain energy of the fixed cell, eV": 0.0, "atoms around the guest (x y z from it, Å)": "Ti 1.84 -1.84 0.00; Ti -1.84 -1.84 0.00; Ti 1.84 1.84 0.00; Ti -1.84 1.84 0.00; Al 0.00 -1.95 -2.27; Al 1.95 0.00 -2.27; Al -1.95 0.00 -2.27; Al 0.00 1.95 -2.27; Al -1.95 0.00 2.27; Al 1.95 0.00 2.27; Al 0.00 1.95 2.27; Al 0.00 -1.95 2.27"}}, "at the Ti vacancy": {"lone vacancy's formation energy, eV": {"r²SCAN": 2.73, "r²SCAN+rVV10": 2.78, "PBEsol": 2.59, "RPBE": 2.4}, "solution energy, with the making of the vacancy, eV": {"from Br₂ gas": {"static": {"r²SCAN": 3.84, "r²SCAN+rVV10": 3.64, "PBEsol": 3.12, "RPBE": 3.78}, "with zero-point energies": {"r²SCAN": 3.86, "r²SCAN+rVV10": 3.66, "PBEsol": 3.14, "RPBE": 3.8}}, "from HBr, leaving H₂": {"static": {"r²SCAN": 4.38, "r²SCAN+rVV10": 4.17, "PBEsol": 3.65, "RPBE": 4.26}, "with zero-point energies": {"r²SCAN": 4.38, "r²SCAN+rVV10": 4.17, "PBEsol": 3.65, "RPBE": 4.26}}}, "binding energy, eV": {"static": {"r²SCAN": 3.54, "r²SCAN+rVV10": 3.64, "PBEsol": 3.71, "RPBE": 3.32}, "with zero-point energies": {"r²SCAN": 3.54, "r²SCAN+rVV10": 3.63, "PBEsol": 3.71, "RPBE": 3.32}}, "agreement": "r²SCAN, r²SCAN+rVV10, PBEsol and RPBE put the static binding energy from 3.32 to 3.71 eV, a spread of 11% of r²SCAN's value.", "log₁₀ of the vacancies per host atom that would trap half of the guests": {"100 °C": {"r²SCAN": -48.0, "r²SCAN+rVV10": -49.2, "PBEsol": -50.3, "RPBE": -45.0}, "400 °C": {"r²SCAN": -26.6, "r²SCAN+rVV10": -27.4, "PBEsol": -27.9, "RPBE": -25.0}, "800 °C": {"r²SCAN": -16.8, "r²SCAN+rVV10": -17.2, "PBEsol": -17.6, "RPBE": -15.7}}, "in r²SCAN": {"form": "The guest is on a site of Al, 0.1 Å from its centre. An atom of Al (3.0 Å from the guest) stands on a site of Ti.", "guest's nearest atoms' distances, Å": {"Ti": [2.53, 2.62, 2.62], "Al": [2.96, 2.96, 2.96, 2.96, 3.0, 3.0, 3.0, 3.0, 3.0]}, "guest's Bader charge, e": -1.01, "guest's Bader volume, Å³": 21.3, "quanta of the guest's vibrations, meV": [19, 20, 21], "relaxation volume, Å³": 7.2, "strain energy of the fixed cell, eV": 0.01, "atoms around the guest (x y z from it, Å)": "Ti -1.79 1.79 0.00; Ti -1.81 -1.90 0.00; Ti 1.90 1.81 0.00; Al -1.90 -0.06 -2.27; Al 0.06 1.90 -2.27; Al -1.90 -0.06 2.27; Al 0.06 1.90 2.27; Al 0.03 -2.01 -2.23; Al 2.01 -0.03 -2.23; Al 2.01 -0.03 2.23; Al 0.03 -2.01 2.23; Al 2.12 -2.12 0.00"}}}, "run_times": ["a perfect crystal, relaxed in r²SCAN in VASP, 4 runs (1 to 4 atoms): 50 to 917 s each on 32 vCPUs (AMD EPYC, Intel Xeon).", "a perfect crystal, relaxed in PBEsol in VASP, 3 runs (1 to 4 atoms): 27 to 326 s each on 32 vCPUs (AMD EPYC).", "a perfect crystal, relaxed in RPBE in VASP, 3 runs (1 to 4 atoms): 27 to 406 s each on 32 vCPUs (AMD EPYC).", "a perfect crystal, relaxed in r²SCAN+rVV10 in VASP, 3 runs (1 to 4 atoms): 52 to 873 s each on 32 vCPUs (AMD EPYC).", "a reference gas, relaxed in r²SCAN in VASP, with its vibrations, 3 runs (2 atoms): 171 to 225 s each on 16 vCPUs (AMD EPYC).", "a reference gas, relaxed in PBEsol in VASP, with its vibrations, 3 runs (2 atoms): 78 to 195 s each on 16 vCPUs (AMD EPYC).", "a reference gas, relaxed in RPBE in VASP, with its vibrations, 3 runs (2 atoms): 80 to 177 s each on 16 vCPUs (AMD EPYC).", "a reference gas, relaxed in r²SCAN+rVV10 in VASP, with its vibrations, 3 runs (2 atoms): 389 to 766 s each on 16 vCPUs (AMD EPYC).", "single points in r²SCAN and r²SCAN+rVV10 in VASP, with Bader charges by critic2, and r²SCAN's levels on the fine mesh, 10 runs (107 to 109 atoms): 2,248 to 11,535 s each on 32 vCPUs (AMD EPYC, Intel Xeon).", "a PBEsol single point in VASP, on the coarse mesh, 10 runs (107 to 109 atoms): 445 to 680 s each on 16 vCPUs (AMD EPYC, Intel Xeon).", "a RPBE single point in VASP, on the coarse mesh, 10 runs (107 to 109 atoms): 467 to 962 s each on 16 vCPUs (AMD EPYC).", "a search for forms and paths with the learned potential PET-MAD-S 1.6, which only proposes structures (109 atoms): 1,029 s on 8 vCPUs (Intel Xeon).", "a search for forms and paths with the learned potential PET-OMat-S 1.0, which only proposes structures (109 atoms): 608 s on 8 vCPUs (AMD EPYC).", "the choice of the next runs, with any further paths from the learned potential PET-MAD-S 1.6, 5 runs: 2 to 741 s each on 4 vCPUs (AMD EPYC).", "a r²SCAN single point in VASP, to screen a proposed structure, 37 runs (107 to 109 atoms): 339 to 1,634 s each on 16 vCPUs (AMD EPYC, Intel Xeon).", "a r²SCAN relaxation in VASP, with the guest's force constants, 5 runs (108 to 109 atoms): 1,163 to 2,335 s each on 32 vCPUs (AMD EPYC, Intel Xeon).", "a r²SCAN search for a saddle in VASP, with the guest's force constants and a descent to its ends, 4 runs (109 atoms): 2,582 to 5,210 s each on 32 vCPUs (AMD EPYC).", "PBEsol single points in VASP, with and without spin, 4 runs (108 to 109 atoms): 1,015 to 1,379 s each on 16 vCPUs (AMD EPYC, Intel Xeon).", "a search for single sites' forms with the learned potential PET-MAD-S 1.6, which only proposes structures, 2 runs (107 atoms): 213 to 386 s each on 4 vCPUs (AMD EPYC).", "a search for single sites' forms with the learned potential PET-OMat-S 1.0, which only proposes structures, 2 runs (107 atoms): 177 to 222 s each on 4 vCPUs (AMD EPYC).", "a r²SCAN relaxation in VASP, 3 runs (107 atoms): 594 to 617 s each on 32 vCPUs (AMD EPYC, Intel Xeon).", "a search for the guest's forms at a vacancy with the learned potential PET-MAD-S 1.6, which only proposes structures, 4 runs (108 atoms): 188 to 309 s each on 8 vCPUs (AMD EPYC, Intel Xeon).", "a search for the guest's forms at a vacancy with the learned potential PET-OMat-S 1.0, which only proposes structures, 2 runs (108 atoms): 157 to 174 s each on 8 vCPUs (AMD EPYC)."]}